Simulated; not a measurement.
{"formula": "Sc5Bi3S", "space_group": "P6_3/mcm", "property": "Bader charges", "method": {"name": "r²SCAN, with Bader's analysis of the density", "program": "our DFT code", "known_error": "In our tests on over 100 crystals, our DFT code's and VASP's mean charges of an element differed by 0.01 e in the median, and by about 0.3 e at most, in perchlorates, where our DFT code's match a calculation with all the electrons."}, "notes": ["Sites are numbered by element in the order of the structure's list, and are given only where an element's atoms differ by 0.05 e or more.", "A Bader charge is not an oxidation state: in a salt it's usually smaller, and in an alloy it also counts how the atoms share the space.", "Our own script averages the atoms' charges, and gives any maximum of the density on a bond between two like atoms of a non-metal or metalloid to those atoms.", "Electrons between the atoms, as in an electride, count as an atom's unless the density has a maximum there.", "The values leave out spin–orbit coupling."], "caution": "The crystal's structure or ground state is in some doubt; see the notes after the results.", "structure": {"cell": {"a": 8.64, "c": 6.271}, "sites": [["Sc", "4d", "1/3", "2/3", 0], ["Sc", "6g", 0.2447, 0, 0.25], ["Bi", "6g", 0.6021, 0, 0.25], ["S", "2b", 0, 0, 0]], "relaxed_in": "r²SCAN", "starting_structure": "a guess, made by putting other elements into another crystal's structure, and relaxing or resizing it with learned potentials"}, "values": {"mean_charges_e": {"Sc": 1.39, "Bi": -1.81, "S": -1.53}, "charges_of_unlike_sites_e": {"Sc1": 1.26, "Sc2": 1.48}, "mean_basin_volumes_Å3": {"Sc": 13.0, "Bi": 38.2, "S": 23.0}}, "ground_state": {"method": "r²SCAN", "program": "our DFT code", "energy_above_hull_meV_per_atom": 18, "magnetic_order": "ferromagnetic", "kind_of_order_is_decided_in_this_method": false}, "notes_on_the_results": {"notes": ["The remaining notes are on the crystal's structure and ground state.", "The magnetic order is undecided, since the lowest states are too close to rank with confidence. DFT often gives a metal weak moments that the real one lacks, so this one's may not be real."]}, "run_times": {"this_property": ["Our DFT code, r²SCAN single point with Bader charges (18 atoms, 288 k-points, spin-polarised): 40 s on 16 vCPUs (AMD EPYC)."]}}